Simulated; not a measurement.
{"property": "local vibrational modes of a defect", "host": "zinc-blende ZnSe", "formula": "ZnSe", "defect": "a vacancy of Se paired with an interstitial H", "symbol": "v_Se–H_i", "charge": "+1", "space_group_of_the_host": "F-43m", "series": ["Local modes of an interstitial H paired with another defect, in zinc-blende ZnSe", "Local modes of v_Se–H_i in zinc-blende ZnSe, by charge", "Local modes of v_Se–H_i(+1) across hosts"], "method": "Every value is calculated by DFT, and not measured, in the plane-wave PAW program VASP 6.6.1, and is in the meta-GGA r²SCAN unless it's under another method's name. The cell has 64 sites, on the lattice of r²SCAN in our DFT code, with a shifted 2×2×2 k-mesh, a cutoff of 500 eV and the PAW files H_GW, Se_GW and Zn_GW. Its charge has a uniform background, and its forces no correction for that. Each run began with a rough one in PBEsol, from neutral atoms, whose mismatch in charge can set off a BRMIX warning there. The form and spin that it starts from were the lowest at this charge in HSE06, in a search of many sites, shapes and spins in our DFT code, on an earlier build, in which this charge is stable for some Fermi levels. That leaves out states whose carrier spreads into the host's bands. Such a search misses a lower form in about 4% of cases. r²SCAN relaxed that start, and moved the light atom (H#1) by ±0.02 Å along three axes. The other force constants began as the perfect supercell's in r²SCAN, with guessed springs for new bonds. Those that a local mode needs were then calculated, by further moves along it, until at least 95% of it lay along calculated moves. That analysis is by our own code. To compare methods, r²SCAN, the screened hybrid HSE06 and the GGAs PBEsol and RPBE were each set to relax the defect in a cell of 64 sites with one k-point, and to move it there along the highest of those modes, up to three (only the highest of a degenerate set), allowing for a small change in their shape. All keep that one lattice. Each method's own would change its values. A stretch's anharmonic levels solve Schrödinger's equation on r²SCAN's curve along that mode alone. That leaves out its coupling to bends, rotation and the neighbours' own motion, which matters most for H between two atoms or in a strong hydrogen bond. There is no dispersion term, spin–orbit coupling, temperature or zero-point expansion of the lattice.", "lab_check": "For modes of H, r²SCAN passed a check against 43 measured lines, mostly stretches, in Si, Ge, III–V and II–VI compounds and oxides. Taking the anharmonic fundamental where one is given, it was 3.3% off on average and 12% at worst, and its changes between defects in one host were 15% off, with the right sign in all 61 that were over 3%. Ten of those stretches have only a harmonic value, which was 5% too high on average. With the same anharmonic shifts, HSE06 was about 4% off (mostly too high), PBEsol 6% (mostly too low) and RPBE 3%. Over both H and heavier atoms, 45 isotope shifts were 4.6% off. Most of the measured lines were read in abstracts, reviews and tables, and no mode in a gap of the host's bands was among them.", "known_error": "No larger cell was tried in this host. In silicon, a cell of this size with this k-mesh mostly gave wavenumbers up to 3% lower than one of 216 sites, and another structure for H beside Pt or Ag. Harder PAW files at 950 eV changed 115 defects' modes by 0.5% on average and 7% at most. Moving every atom changed three defects' by at most 0.2%. A mode near a band's edge can count as local in one cell and not in another, and one can be missed if it's weakly localised, above all in a gap, or if it lies mostly on a displaced neighbour. Under 1,000 cm⁻¹ HSE06's values, which come from its forces, are now and then rough. ", "definitions": "A local mode here lies outside the perfect crystal's phonon bands (over 1% above their top, or in a gap and 2.5% clear of them), and has at least 30% of its kinetic energy on the light atoms and their neighbours. The defect's other atoms may have modes of their own, which are given apart, and only where they were calculated and lie over 2% above the bands. The point group is that of the atoms within about 3 Å of the defect, to 0.05 Å. Modes that it makes degenerate are given as one, at their mean, since the cell's shape and its k-points can split them, and can lower the point group too. Wavenumbers are harmonic unless they're called anharmonic, and are for each element's commonest isotope. Whether a mode shows in infrared absorption or Raman scattering isn't calculated. A light atom's force constants and own wavenumbers are with every other atom held, along its three principal axes, and aren't lines of a spectrum. Its quartiles are those of the wavenumbers among which its kinetic energy along that axis is shared once all atoms move. Inside the host's bands these are rough, since they rest mostly on the perfect crystal's force constants, and are no sharp lines. A small v is a vacancy.", "structure_in_r²SCAN": {"shape": "One H lies between the sites, with 2 Zn at 1.78 Å. A 4-fold site of Se is empty, 0.85 Å from the H.", "point_group": "C2v", "atoms_Å": {"H#1": "0.000 0.000 0.000", "Zn#2": "-1.180 1.180 0.615", "Zn#3": "1.181 -1.181 0.617"}, "largest_force_left_eV/Å": 0.009}, "electrons_in_r²SCAN": {"net_spin_μB": 0, "least_gap_within_one_spin_at_the_k_point_eV": 2.66, "energies_of_other_net_spins_above_it_unrelaxed_with_64_sites_and_one_k_point_eV": {"2 μB": 2.79}}, "top_of_the_host's_phonon_bands_in_r²SCAN": "248 cm⁻¹, from the force constants of a perfect cell of 216 sites. Those lack the long-range field of the longest longitudinal optical waves, which may lie higher, or in a gap. Without that field a gap among the optical bands can also close, and a mode in it then isn't listed.", "local_modes": [{"r²SCAN_wavenumber_cm⁻¹": 1150, "degeneracy": 1, "lies": "363% above the host's phonon bands", "motion": "H#1 moves to and fro between Zn#2 and Zn#3, lengthening one distance as it shortens the other: an asymmetric stretch.", "shares_of_its_kinetic_energy": {"H#1": 1.0}, "moves_for_a_longest_of_1": {"H#1": "0.71 -0.71 0.00"}, "changes_of_bonds_with_those_moves": {"H#1–Zn#2": 0.94, "H#1–Zn#3": -0.94}, "direction_of_H#1's_move": "0° from a ⟨110⟩ direction", "isotopes_in_r²SCAN": [{"change": "D in place of H at H#1", "wavenumber_cm⁻¹": 815, "shift_cm⁻¹": -335.0, "ratio_of_H's_to_D's": 1.411}], "anharmonic_in_r²SCAN": {"fundamental_cm⁻¹": "not given, as the stretch pulls on the neighbours too hard for one coordinate to describe it, which makes its harmonic value rough too", "change_in_Zn#2–H#1_in_Å_and_energy_in_eV": ["-0.409 0.668", "-0.204 0.128", "0.000 0.000", "0.204 0.128", "0.409 0.662"]}, "by_method_with_64_sites_and_one_k_point_cm⁻¹": {"r²SCAN": 1146, "HSE06": 1165, "PBEsol": 1148, "RPBE": 1176, "r²SCAN with harder PAW files at 950 eV": 1152}, "methods'_range_as_%_of_their_mean": 2.5}, {"r²SCAN_wavenumber_cm⁻¹": 771, "degeneracy": 1, "lies": "210% above the host's phonon bands", "motion": "H#1 moves across its bonds to Zn#2 and Zn#3: a bend, or wag.", "shares_of_its_kinetic_energy": {"H#1": 0.99}, "moves_for_a_longest_of_1": {"H#1": "0.00 0.00 -1.00"}, "changes_of_bonds_with_those_moves": {"H#1–Zn#2": 0.35, "H#1–Zn#3": 0.36}, "direction_of_H#1's_move": "0° from a ⟨100⟩ direction", "isotopes_in_r²SCAN": [{"change": "D in place of H at H#1", "wavenumber_cm⁻¹": 549, "shift_cm⁻¹": -221.7, "ratio_of_H's_to_D's": 1.404}], "by_method_with_64_sites_and_one_k_point_cm⁻¹": {"r²SCAN": 778, "HSE06": 778, "PBEsol": 747, "RPBE": 796, "r²SCAN with harder PAW files at 950 eV": 774}, "methods'_range_as_%_of_their_mean": 6.3}, {"r²SCAN_wavenumber_cm⁻¹": 620, "degeneracy": 1, "lies": "150% above the host's phonon bands", "motion": "H#1 moves across its bonds to Zn#2 and Zn#3: a bend, or wag.", "shares_of_its_kinetic_energy": {"H#1": 0.99}, "moves_for_a_longest_of_1": {"H#1": "0.71 0.71 0.00"}, "direction_of_H#1's_move": "0° from a ⟨110⟩ direction", "isotopes_in_r²SCAN": [{"change": "D in place of H at H#1", "wavenumber_cm⁻¹": 441, "shift_cm⁻¹": -179.7, "ratio_of_H's_to_D's": 1.408}], "by_method_with_64_sites_and_one_k_point_cm⁻¹": {"r²SCAN": 619, "HSE06": 592, "PBEsol": 580, "RPBE": 572, "r²SCAN with harder PAW files at 950 eV": 627}, "methods'_range_as_%_of_their_mean": 8.0}], "light_atoms_in_r²SCAN": [{"atom": "H#1", "neighbours_Å": {"Zn#2": 1.779, "Zn#3": 1.78}, "angle_between_them_°": 140, "principal_axes": [{"axis": "-0.71 0.71 0.00", "force_constant_eV/Å²": 4.89, "own_wavenumber_cm⁻¹": 1148, "quartiles_cm⁻¹": [1150, 1150, 1150]}, {"axis": "0.00 0.00 1.00", "force_constant_eV/Å²": 2.17, "own_wavenumber_cm⁻¹": 766, "quartiles_cm⁻¹": [770, 770, 770]}, {"axis": "0.71 0.71 0.00", "force_constant_eV/Å²": 1.42, "own_wavenumber_cm⁻¹": 618, "quartiles_cm⁻¹": [620, 620, 620]}], "harmonic_zero_point_energy_saved_by_D_meV": 46}], "bonds_by_method_with_64_sites_and_one_k_point_Å": {"mean from H#1 to Zn#2 and Zn#3": {"r²SCAN": 1.781, "HSE06": 1.791, "PBEsol": 1.781, "RPBE": 1.776, "r²SCAN with harder PAW files at 950 eV": 1.781}}, "host_crystal": {"primitive_cell_Å": ["2.8333 -2.8333 0.0000", "-2.8333 0.0000 -2.8333", "2.8333 2.8333 0.0000"], "supercell_matrices": {"64 sites": [[-2, 0, 2], [-2, 0, -2], [-2, -4, -2]]}}, "run_times": ["r²SCAN relaxation, force constants and local modes, in VASP, in the small cell, on a 2×2×2 k-mesh (64 atoms): 4,759 s on 32 vCPUs (AMD EPYC).", "r²SCAN relaxation and displacements, in VASP, in the small cell (64 atoms): 2,025 s on 16 vCPUs (Intel Xeon).", "HSE06 relaxation and displacements, in VASP, in the small cell (64 atoms): 1,832 s on 32 vCPUs (Intel Xeon).", "PBEsol relaxation and displacements, in VASP, in the small cell (64 atoms): 476 s on 16 vCPUs (AMD EPYC).", "RPBE relaxation and displacements, in VASP, in the small cell (64 atoms): 790 s on 16 vCPUs (AMD EPYC).", "r²SCAN relaxation and displacements, in VASP, in the small cell, with harder PAW files at 950 eV, begun again by direct minimisation as density mixing had failed (64 atoms): 14,899 s on 16 vCPUs (Intel Xeon).", "r²SCAN single point at another spin, in VASP, in the small cell (64 atoms): 106 s on 32 vCPUs (AMD EPYC)."]}